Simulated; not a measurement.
{"series": "Ordered monolayers: O–H* + R–SiMe₂(NMe₂) → O–SiMe₂R* + HNMe₂; α-quartz SiO₂(0001) with 9.7 geminal silanols per nm²; 1.95 molecules per nm²", "what_changes": "the tail", "about": "These values are gathered from the members' own records, and the series may have further members that aren't given here. A pair of members is compared in the methods that have both. The methods disagree on it if two put it in opposite orders, each by more than any stated margin, and it's otherwise too close to tell if one is within that margin. Signs are counted likewise. A percentage is null where the mean size is within the margin. Agreement between methods doesn't show that they're right.", "quantities": [{"quantity": "the energy of the equation, per molecule, in eV", "methods_and_checks": ["Plane-wave PAW DFT in VASP 6.6.1, at 0 K with no vibrations. rev-vdW-DF2 relaxed the structures, and r²SCAN+rVV10, optB88-vdW and BEEF-vdW are single points on those. These calculations missed our marks against measured monolayers, as their changes of work function are off by 69 to 87%, mostly too negative, and their energies are unchecked. A second, harder search of 55 random layers found a packing over 0.1 eV lower for 3 of them, by up to 0.3 eV (16%). It moved their changes of work function, which depend strongly on the packing, by about 0.14 eV (12%) on average, and by up to 1.6 eV."], "members": [{"member": "R = ethyl", "rev-vdW-DF2": -0.75, "r²SCAN+rVV10": -0.84, "optB88-vdW": -0.96, "BEEF-vdW": -0.77}, {"member": "R = butyl", "rev-vdW-DF2": -0.81, "r²SCAN+rVV10": -0.89, "optB88-vdW": -1.07, "BEEF-vdW": -0.81}, {"member": "R = 1H,1H,2H,2H-perfluorohexyl", "rev-vdW-DF2": -0.86, "r²SCAN+rVV10": -0.97, "optB88-vdW": -1.22, "BEEF-vdW": -0.96}, {"member": "R = pentafluorophenyl", "rev-vdW-DF2": -0.78, "r²SCAN+rVV10": -0.96, "optB88-vdW": -1.1, "BEEF-vdW": -0.8}, {"member": "R = phenyl", "rev-vdW-DF2": -0.83, "r²SCAN+rVV10": -0.94, "optB88-vdW": -1.1, "BEEF-vdW": -0.81}, {"member": "R = benzyl", "rev-vdW-DF2": -0.84, "r²SCAN+rVV10": -0.93, "optB88-vdW": -1.1, "BEEF-vdW": -0.85}, {"member": "R = octyl", "rev-vdW-DF2": -1.0, "r²SCAN+rVV10": -1.07, "optB88-vdW": -1.37, "BEEF-vdW": -0.97}, {"member": "R = 1H,1H,2H,2H-perfluorodecyl", "rev-vdW-DF2": -1.11, "r²SCAN+rVV10": -1.29, "optB88-vdW": -1.64, "BEEF-vdW": -1.3}, {"member": "R = 11-aminoundecyl", "rev-vdW-DF2": -1.26, "r²SCAN+rVV10": -1.31, "optB88-vdW": -1.75, "BEEF-vdW": -1.23}, {"member": "R = 11-hydroxyundecyl", "rev-vdW-DF2": -1.26, "r²SCAN+rVV10": -1.33, "optB88-vdW": -1.75, "BEEF-vdW": -1.23}, {"member": "R = undecyl", "rev-vdW-DF2": -1.22, "r²SCAN+rVV10": -1.28, "optB88-vdW": -1.69, "BEEF-vdW": -1.22}, {"member": "R = 12,12,12-trifluorododecyl", "rev-vdW-DF2": -1.28, "r²SCAN+rVV10": -1.35, "optB88-vdW": -1.81, "BEEF-vdW": -1.27}, {"member": "R = biphenyl-4-yl", "rev-vdW-DF2": -1.15, "r²SCAN+rVV10": -1.27, "optB88-vdW": -1.56, "BEEF-vdW": -1.1}, {"member": "R = dodecyl", "rev-vdW-DF2": -1.31, "r²SCAN+rVV10": -1.37, "optB88-vdW": -1.82, "BEEF-vdW": -1.31}, {"member": "R = octadecyl", "rev-vdW-DF2": -1.81, "r²SCAN+rVV10": -1.87, "optB88-vdW": -2.52, "BEEF-vdW": -1.67}], "agreement": {"margin": 0.1, "all methods": {"on_each_member's_sign": {"agree": 15, "disagree": 0}, "on_each_pair's_order": {"agree": 69, "disagree": 0, "too_close_to_tell": 36}}, "r²SCAN+rVV10 against rev-vdW-DF2": {"on_each_member's_sign": {"agree": 15, "disagree": 0}, "on_each_pair's_order": {"agree": 69, "disagree": 0, "too_close_to_tell": 36}, "mean_difference": -0.0933, "mean_absolute_difference_as_percent_of_the_mean_size": 8.6, "mean_absolute_difference_in_changes_between_members_as_percent_of_their_mean_size": 13.7}, "optB88-vdW against rev-vdW-DF2": {"on_each_member's_sign": {"agree": 15, "disagree": 0}, "on_each_pair's_order": {"agree": 78, "disagree": 0, "too_close_to_tell": 27}, "mean_difference": -0.413, "mean_absolute_difference_as_percent_of_the_mean_size": 38.0, "mean_absolute_difference_in_changes_between_members_as_percent_of_their_mean_size": 49.4}, "BEEF-vdW against rev-vdW-DF2": {"on_each_member's_sign": {"agree": 15, "disagree": 0}, "on_each_pair's_order": {"agree": 73, "disagree": 0, "too_close_to_tell": 32}, "mean_difference": -0.002, "mean_absolute_difference_as_percent_of_the_mean_size": 4.0, "mean_absolute_difference_in_changes_between_members_as_percent_of_their_mean_size": 22.8}}}, {"quantity": "the change of work function, in eV", "methods_and_checks": ["Plane-wave PAW DFT in VASP 6.6.1, at 0 K with no vibrations. rev-vdW-DF2 relaxed the structures, and r²SCAN+rVV10, optB88-vdW and BEEF-vdW are single points on those. These calculations missed our marks against measured monolayers, as their changes of work function are off by 69 to 87%, mostly too negative, and their energies are unchecked. A second, harder search of 55 random layers found a packing over 0.1 eV lower for 3 of them, by up to 0.3 eV (16%). It moved their changes of work function, which depend strongly on the packing, by about 0.14 eV (12%) on average, and by up to 1.6 eV."], "members": [{"member": "R = ethyl", "rev-vdW-DF2": -0.97, "r²SCAN+rVV10": -0.97, "optB88-vdW": -0.97, "BEEF-vdW": -0.96}, {"member": "R = butyl", "rev-vdW-DF2": -0.85, "r²SCAN+rVV10": -0.85, "optB88-vdW": -0.85, "BEEF-vdW": -0.85}, {"member": "R = 1H,1H,2H,2H-perfluorohexyl", "rev-vdW-DF2": -0.06, "r²SCAN+rVV10": -0.04, "optB88-vdW": -0.05, "BEEF-vdW": -0.04}, {"member": "R = pentafluorophenyl", "rev-vdW-DF2": -0.16, "r²SCAN+rVV10": -0.17, "optB88-vdW": -0.15, "BEEF-vdW": -0.14}, {"member": "R = phenyl", "rev-vdW-DF2": -0.92, "r²SCAN+rVV10": -0.92, "optB88-vdW": -0.92, "BEEF-vdW": -0.91}, {"member": "R = benzyl", "rev-vdW-DF2": -0.67, "r²SCAN+rVV10": -0.66, "optB88-vdW": -0.67, "BEEF-vdW": -0.66}, {"member": "R = octyl", "rev-vdW-DF2": -0.91, "r²SCAN+rVV10": -0.91, "optB88-vdW": -0.91, "BEEF-vdW": -0.9}, {"member": "R = 1H,1H,2H,2H-perfluorodecyl", "rev-vdW-DF2": -0.22, "r²SCAN+rVV10": -0.2, "optB88-vdW": -0.22, "BEEF-vdW": -0.21}, {"member": "R = 11-aminoundecyl", "rev-vdW-DF2": -0.86, "r²SCAN+rVV10": -0.86, "optB88-vdW": -0.86, "BEEF-vdW": -0.85}, {"member": "R = 11-hydroxyundecyl", "rev-vdW-DF2": -0.69, "r²SCAN+rVV10": -0.68, "optB88-vdW": -0.68, "BEEF-vdW": -0.68}, {"member": "R = undecyl", "rev-vdW-DF2": -0.89, "r²SCAN+rVV10": -0.89, "optB88-vdW": -0.89, "BEEF-vdW": -0.88}, {"member": "R = 12,12,12-trifluorododecyl", "rev-vdW-DF2": -0.11, "r²SCAN+rVV10": -0.1, "optB88-vdW": -0.11, "BEEF-vdW": -0.1}, {"member": "R = biphenyl-4-yl", "rev-vdW-DF2": -0.79, "r²SCAN+rVV10": -0.79, "optB88-vdW": -0.79, "BEEF-vdW": -0.78}, {"member": "R = dodecyl", "rev-vdW-DF2": -0.89, "r²SCAN+rVV10": -0.88, "optB88-vdW": -0.89, "BEEF-vdW": -0.88}, {"member": "R = octadecyl", "rev-vdW-DF2": -0.9, "r²SCAN+rVV10": -0.9, "optB88-vdW": -0.9, "BEEF-vdW": -0.89}], "agreement": {"margin": 0.3, "all methods": {"on_each_member's_sign": {"agree": 11, "disagree": 0, "too_close_to_tell": 4}, "on_each_pair's_order": {"agree": 44, "disagree": 0, "too_close_to_tell": 61}}, "r²SCAN+rVV10 against rev-vdW-DF2": {"on_each_member's_sign": {"agree": 11, "disagree": 0, "too_close_to_tell": 4}, "on_each_pair's_order": {"agree": 44, "disagree": 0, "too_close_to_tell": 61}, "mean_difference": 0.00467, "mean_absolute_difference_as_percent_of_the_mean_size": 0.9, "mean_absolute_difference_in_changes_between_members_as_percent_of_their_mean_size": 2.5}, "optB88-vdW against rev-vdW-DF2": {"on_each_member's_sign": {"agree": 11, "disagree": 0, "too_close_to_tell": 4}, "on_each_pair's_order": {"agree": 44, "disagree": 0, "too_close_to_tell": 61}, "mean_difference": 0.002, "mean_absolute_difference_as_percent_of_the_mean_size": 0.3, "mean_absolute_difference_in_changes_between_members_as_percent_of_their_mean_size": 1.0}, "BEEF-vdW against rev-vdW-DF2": {"on_each_member's_sign": {"agree": 11, "disagree": 0, "too_close_to_tell": 4}, "on_each_pair's_order": {"agree": 44, "disagree": 0, "too_close_to_tell": 61}, "mean_difference": 0.0107, "mean_absolute_difference_as_percent_of_the_mean_size": 1.6, "mean_absolute_difference_in_changes_between_members_as_percent_of_their_mean_size": 1.1}}}]}